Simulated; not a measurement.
{"step": "CH2N* → HCN* + H*", "face": "NiSi(010)", "method": "r²SCAN+rVV10 single points in two plane-wave PAW programs, our DFT code and VASP 6.6.1 (at 600 eV, mostly on its GW or hard potentials, with real-space projectors and from a rough start in RPBE), on a saddle and the minima on its two sides, as rev-vdW-DF2 made them from a learned potential's path. They share the slab of 80 atoms, the k-mesh and the smearing. Both values are without spin, so that they can be compared. rev-vdW-DF2 found no moment at the saddle, though r²SCAN may have a lower, magnetic state. The minima needn't be the lowest states of the reactants and products, and a star marks what is adsorbed. This tests the programs, and says nothing of the functional's own error.", "bonded": {"before": "C to 1 Si; N to 1 Si", "top": "C to 1 Si; H to 1 Ni; N to 1 Si", "after": "C to 1 Si; H to 1 Ni; N to 1 Si"}, "top_above_the_minimum_before_it_eV": {"our DFT code": 0.144, "VASP": 0.138, "difference": "0.006 eV, 4.3% of their mean size"}, "top_above_the_minimum_after_it_eV": {"our DFT code": 0.263, "VASP": 0.26, "difference": "0.003 eV, 1.1% of their mean size"}, "run_times": ["r²SCAN+rVV10 single point on a slab in our DFT code, with a search for lower electronic states, 3 runs (84 atoms): 129 to 465 s each on 16 vCPUs (AMD EPYC, Intel Xeon)."]}